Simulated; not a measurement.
{"series": "Adsorption of trimethylsilyl compounds, Me3SiX, on Si₀.₅Ge₀.₅(100)-(2×1), with one H on each dimer atom", "what_changes": "the group X", "about": "These values are gathered from the members' own records, and the series may have further members that aren't given here. A pair of members is compared in the methods that have both. The methods disagree on it if two put it in opposite orders, each by more than any stated margin, and it's otherwise too close to tell if one is within that margin. Signs are counted likewise. A percentage is null where the mean size is within the margin. Agreement between methods doesn't show that they're right.", "quantities": [{"quantity": "adsorption energy, in eV", "methods_and_checks": ["Plane-wave PAW DFT, with one adsorbate in a periodic slab's cell. A learned potential proposed the poses, r²SCAN+rVV10 relaxed the best, and the other functionals took its lowest structure, which they relaxed again on metals and left as it was elsewhere, so another form may be lower in them. Each value is for the lowest structure found in which the adsorbate stays whole, counted from the clean slab and the free adsorbate, and is negative for binding. A member that reacted in every start, or in effect in its lowest structure, is missing. Reactions weren't searched for and no barrier was calculated, so a member with no remark on a lower product may be only metastable too. Members can also differ in their cell, as each one's coverage shows, and unlike surfaces in their slab's thickness and in how fully they're ended."], "members": [{"member": "SiHMe3", "note": "0.8 per nm²; no bond to the surface; its class is unchecked against measurements", "r²SCAN+rVV10": -0.31, "rev-vdW-DF2": -0.32, "RPBE-D3": -0.33, "HSE06-D3": -0.45, "ωB97M-V": -0.41}, {"member": "SiMe4", "note": "0.8 per nm²; no bond to the surface; its class is unchecked against measurements", "r²SCAN+rVV10": -0.3, "rev-vdW-DF2": -0.3, "RPBE-D3": -0.32, "HSE06-D3": -0.42, "ωB97M-V": -0.38}, {"member": "SiMe3F", "note": "0.8 per nm²; no bond to the surface; its class is unchecked against measurements", "r²SCAN+rVV10": -0.34, "rev-vdW-DF2": -0.33, "RPBE-D3": -0.33, "HSE06-D3": -0.45, "ωB97M-V": -0.42}, {"member": "SiMe3Cl", "note": "0.8 per nm²; no bond to the surface; its class is unchecked against measurements", "r²SCAN+rVV10": -0.33, "rev-vdW-DF2": -0.32, "RPBE-D3": -0.34, "HSE06-D3": -0.45, "ωB97M-V": -0.41}, {"member": "SiMe3(OH)", "note": "0.8 per nm²; no bond to the surface; its class is unchecked against measurements", "r²SCAN+rVV10": -0.39, "rev-vdW-DF2": -0.37, "RPBE-D3": -0.39, "HSE06-D3": -0.5, "ωB97M-V": -0.46}, {"member": "SiMe3(OMe)", "note": "0.8 per nm²; no bond to the surface; its class is unchecked against measurements", "r²SCAN+rVV10": -0.38, "rev-vdW-DF2": -0.36, "RPBE-D3": -0.36, "HSE06-D3": -0.49, "ωB97M-V": -0.48}, {"member": "SiMe3(OEt)", "note": "0.8 per nm²; no bond to the surface; its class is unchecked against measurements", "r²SCAN+rVV10": -0.42, "rev-vdW-DF2": -0.41, "RPBE-D3": -0.42, "HSE06-D3": -0.56, "ωB97M-V": -0.53}, {"member": "SiMe3(NMe2)", "note": "0.8 per nm²; no bond to the surface; its class is unchecked against measurements", "r²SCAN+rVV10": -0.47, "rev-vdW-DF2": -0.46, "RPBE-D3": -0.46, "HSE06-D3": -0.59, "ωB97M-V": -0.54}, {"member": "SiMe3(NEt2)", "note": "0.8 per nm²; no bond to the surface; its class is unchecked against measurements", "r²SCAN+rVV10": -0.57, "rev-vdW-DF2": -0.55, "RPBE-D3": -0.55, "HSE06-D3": -0.72, "ωB97M-V": -0.7}, {"member": "SiMe3(NC4H8)", "note": "0.8 per nm²; no bond to the surface; its class is unchecked against measurements", "r²SCAN+rVV10": -0.52, "rev-vdW-DF2": -0.53, "RPBE-D3": -0.53, "HSE06-D3": -0.67, "ωB97M-V": -0.62}, {"member": "SiMe3(NHSiMe3)", "note": "0.8 per nm²; no bond to the surface; its class is unchecked against measurements", "r²SCAN+rVV10": -0.5, "rev-vdW-DF2": -0.49, "RPBE-D3": -0.52, "HSE06-D3": -0.67, "ωB97M-V": -0.61}], "agreement": {"margin": 0.05, "all methods": {"on_each_member's_sign": {"agree": 11, "disagree": 0}, "on_each_pair's_order": {"agree": 33, "disagree": 0, "too_close_to_tell": 22}}, "rev-vdW-DF2 against r²SCAN+rVV10": {"on_each_member's_sign": {"agree": 11, "disagree": 0}, "on_each_pair's_order": {"agree": 35, "disagree": 0, "too_close_to_tell": 20}, "mean_difference": 0.00818, "mean_absolute_difference_as_percent_of_the_mean_size": 2.9, "mean_absolute_difference_in_changes_between_members_as_percent_of_their_mean_size": 11.0}, "RPBE-D3 against r²SCAN+rVV10": {"on_each_member's_sign": {"agree": 11, "disagree": 0}, "on_each_pair's_order": {"agree": 34, "disagree": 0, "too_close_to_tell": 21}, "mean_difference": -0.00182, "mean_absolute_difference_as_percent_of_the_mean_size": 3.1, "mean_absolute_difference_in_changes_between_members_as_percent_of_their_mean_size": 16.7}, "HSE06-D3 against r²SCAN+rVV10": {"on_each_member's_sign": {"agree": 11, "disagree": 0}, "on_each_pair's_order": {"agree": 34, "disagree": 0, "too_close_to_tell": 21}, "mean_difference": -0.131, "mean_absolute_difference_as_percent_of_the_mean_size": 31.8, "mean_absolute_difference_in_changes_between_members_as_percent_of_their_mean_size": 21.3}, "ωB97M-V against r²SCAN+rVV10": {"on_each_member's_sign": {"agree": 11, "disagree": 0}, "on_each_pair's_order": {"agree": 36, "disagree": 0, "too_close_to_tell": 19}, "mean_difference": -0.0936, "mean_absolute_difference_as_percent_of_the_mean_size": 22.7, "mean_absolute_difference_in_changes_between_members_as_percent_of_their_mean_size": 20.3}}}]}